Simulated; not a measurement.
{"formula": "CsRbTiS3", "space_group": "C2/m", "property": "effective masses", "method": {"name": "r²SCAN+rVV10 without spin–orbit coupling or phonons, as the bare bands' conductivity masses, averaged over each edge's carriers at 300 K", "program": "The DFT code and BoltzTraP2 26.3.1"}, "notes": ["A carrier's mass is the harmonic mean over directions.", "The distance to the next band is the least at one k-point, among the states within 0.1 eV of the edge.", "Values are capped at 50 mₑ. A heavier mass is only rough, and the interpolation's noise can make it far too light.", "Coordinates of k are in the reciprocal axes of the conventional cell.", "The remaining notes are on the crystal's structure and ground state.", "The gap in r²SCAN+rVV10 is typically 20 to 30% too narrow, by our tests."], "caution": "Some of these results are doubtful; see the notes after them.", "structure": {"cell": {"a": 13.697, "b": 7.039, "c": 9.911, "beta": 125.55}, "sites": [["Cs", "4i", 0.1949, 0, 0.8185], ["Rb", "4i", 0.4198, 0, 0.6442], ["Ti", "4i", 0.1191, 0, 0.1834], ["S", "4g", 0, 0.2442, 0], ["S", "4i", 0.1203, 0, 0.4061], ["S", "4i", 0.3013, 0, 0.2423]], "relaxed_in": "r²SCAN+rVV10", "starting_structure": "a guess, made by putting other elements into another crystal's structure, and relaxing or resizing it with learned potentials"}, "values": {"electron_mass_mₑ": 4.5, "electron_masses_by_direction_mₑ": {"along b": 1.6, "at 14° from the normal to the ab plane": 41, "at 14° from a": "over 50"}, "electron_density_of_states_mass_mₑ": 7.4, "effective_density_of_conduction_states_at_300_K_per_cm3": 5.1e+20, "conduction_bottom_at": "Γ", "distance_to_the_next_conduction_band_eV": 0.8, "hole_mass_mₑ": 7.8, "hole_masses_by_direction_mₑ": {"at 5° from a": 3.4, "along b": 21, "at 5° from the normal to the ab plane": 25}, "hole_density_of_states_mass_mₑ": 9.8, "effective_density_of_valence_states_at_300_K_per_cm3": 7.6e+20, "valence_top_at": "zone-boundary point k = (1, 0, 0)", "distance_to_the_next_valence_band_eV": 0.0}, "ground_state": {"method": "r²SCAN+rVV10", "program": "dft", "energy_above_hull_meV_per_atom": 23, "magnetic_order": "none"}, "notes_on_the_results": {"notes": ["Electrons, whose edge lies at Γ: 1.57 mₑ along b, 41.3 at 14° from the normal to the ab plane and 160 at 14° from a, with a harmonic mean of 4.50. Their density-of-states mass, with all bands and valleys, is 7.41 mₑ. At the edge's own wavevector, the next band lies 0.85 eV higher. Among the states within 0.1 eV of the edge, that vertical distance falls to about 0.80 eV."], "on_the_method": {"known_error": "We have no test on bands as narrow as its electrons' and holes', whose masses depend strongly on the functional, and whose real carriers often hop as small polarons."}}, "run_times": {"this_property": ["r²SCAN+rVV10 single point with band energies, 5 runs (12 atoms, 30 k-points): from 9 s (bands at 46 k-points) to 27 s (bands at 320 k-points) on 16 vCPUs (Intel Xeon), summing to 97 s.", "r²SCAN+rVV10 single point with band energies (12 atoms, 30 k-points, bands at 1 k-point): 22 s on 4 vCPUs (Intel Xeon).", "BoltzTraP2, band interpolation and Boltzmann transport (12 atoms, 5 bands, 391 irreducible k-points): 4 s on 4 vCPUs (AMD EPYC).", "Together these used 28 vCPU-minutes."]}}